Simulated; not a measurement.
{"series": "Reactions of Ta(CH3)3Cl2 in the gas: exchange at Ta–CH3", "what_changes": "the other molecule", "about": "These values are gathered from the members' own records, and the series may have further members that aren't given here. A pair of members is compared in the methods that have both. The methods disagree on it if two put it in opposite orders, each by more than any stated margin, and it's otherwise too close to tell if one is within that margin. Signs are counted likewise. A percentage is null where the mean size is within the margin. Agreement between methods doesn't show that they're right.", "quantities": [{"quantity": "the reaction's enthalpy at 298 K, in kJ/mol", "methods_and_checks": ["Single points in def2-TZVPD in PySCF, on ωB97X-D3(BJ) structures (or in a few cases ωB97X-V's) that the learned potential OrbMol-v2 proposed, with harmonic thermal terms. Each is one reaction of free molecules in the gas, which was listed by rule, and the pair may react faster in another way. Against measurements on small molecules, ωB97M-V missed three of our five marks. Its reaction enthalpies are off by 7 kJ/mol on average (8%) in 27 cases with no transition metal, which passed, and by 20 (24%) in 14 with one, which missed. Its 16 rates of abstraction are off threefold on average, which passed. Its 12 other rates are off twentyfold, and their changes between like cases by 106%, which missed. The worst are its only two of transition metals: Ti(NMe2)4 with NH3 is ten million times too slow, for no known reason, and Fe(CO)4 with H2, which changes spin, 20,000 times too fast. Its 20 activation energies are off by 7 kJ/mol (42%), which missed. In that order CCSD(T), which lacks that Ti case, is off by 6%, 16%, elevenfold, eightfold and 21%. Four more cases have no calculated rate. Nearly all the rates are of silanes and germanes, and none is of Mo, W, Ru, Rh or Ir, nor of an exchange between centres, a silylation, an addition to an oxo or a transfer of O."], "members": [{"member": "Ta(CH3)3Cl2 + AlCl3 → Ta(CH3)2Cl3 + Al(CH3)Cl2", "ωB97M-V": -15.9, "PW6B95-D3(BJ)": -19.7, "PBE0-D3(BJ)": -18.9, "r²SCAN-D4": -17.9}, {"member": "Ta(CH3)3Cl2 + AlH3 → TaH(CH3)2Cl2 + AlH2(CH3)", "note": "Its own record has doubts.", "ωB97M-V": -7.8, "PW6B95-D3(BJ)": -7.6, "PBE0-D3(BJ)": -8.4, "r²SCAN-D4": -8.3}, {"member": "Ta(CH3)3Cl2 + BH3 → TaH(CH3)2Cl2 + BH2CH3", "ωB97M-V": -19.6, "PW6B95-D3(BJ)": -20.4, "PBE0-D3(BJ)": -22.6, "r²SCAN-D4": -20.9}, {"member": "Ta(CH3)3Cl2 + CH3C(O)OH → Ta(CH3C(O)O)(CH3)2Cl2 + CH4", "ωB97M-V": -157.7, "PW6B95-D3(BJ)": -156.2, "PBE0-D3(BJ)": -146.0, "r²SCAN-D4": -159.8}, {"member": "Ta(CH3)3Cl2 + CH3CH2OH → Ta(CH3CH2O)(CH3)2Cl2 + CH4", "ωB97M-V": -176.5, "PW6B95-D3(BJ)": -181.3, "PBE0-D3(BJ)": -173.6, "r²SCAN-D4": -183.2}, {"member": "Ta(CH3)3Cl2 + CH3OH → Ta(CH3O)(CH3)2Cl2 + CH4", "ωB97M-V": -175.0, "PW6B95-D3(BJ)": -179.7, "PBE0-D3(BJ)": -171.9, "r²SCAN-D4": -182.5}, {"member": "Ta(CH3)3Cl2 + CH3SH → Ta(CH3S)(CH3)2Cl2 + CH4", "ωB97M-V": -102.2, "PW6B95-D3(BJ)": -111.6, "PBE0-D3(BJ)": -107.5, "r²SCAN-D4": -110.4}, {"member": "Ta(CH3)3Cl2 + GeH4 → TaH(CH3)2Cl2 + GeH3CH3", "ωB97M-V": 9.7, "PW6B95-D3(BJ)": 10.0, "PBE0-D3(BJ)": 9.0, "r²SCAN-D4": 11.9}, {"member": "Ta(CH3)3Cl2 + HBr → Ta(CH3)2BrCl2 + CH4", "ωB97M-V": -149.5, "PW6B95-D3(BJ)": -159.3, "PBE0-D3(BJ)": -154.1, "r²SCAN-D4": -157.4}, {"member": "Ta(CH3)3Cl2 + HCOOH → Ta(HCOO)(CH3)2Cl2 + CH4", "ωB97M-V": -147.0, "PW6B95-D3(BJ)": -146.0, "PBE0-D3(BJ)": -135.7, "r²SCAN-D4": -149.8}, {"member": "Ta(CH3)3Cl2 + HCl → Ta(CH3)2Cl3 + CH4", "ωB97M-V": -153.1, "PW6B95-D3(BJ)": -160.9, "PBE0-D3(BJ)": -155.4, "r²SCAN-D4": -161.0}, {"member": "Ta(CH3)3Cl2 + HI → Ta(CH3)2Cl2I + CH4", "ωB97M-V": -133.3, "PW6B95-D3(BJ)": -146.6, "PBE0-D3(BJ)": -141.6, "r²SCAN-D4": -142.3}, {"member": "Ta(CH3)3Cl2 + N2H4 → Ta(NH2NH)(CH3)2Cl2 + CH4", "ωB97M-V": -156.6, "PW6B95-D3(BJ)": -161.9, "PBE0-D3(BJ)": -154.6, "r²SCAN-D4": -159.7}, {"member": "Ta(CH3)3Cl2 + PH3 → Ta(CH3)2(PH2)Cl2 + CH4", "ωB97M-V": -40.2, "PW6B95-D3(BJ)": -50.2, "PBE0-D3(BJ)": -50.4, "r²SCAN-D4": -48.9}, {"member": "Ta(CH3)3Cl2 + Si2H6 → Ta(SiH3)(CH3)2Cl2 + SiH3CH3", "ωB97M-V": -4.3, "PW6B95-D3(BJ)": -4.8, "PBE0-D3(BJ)": -2.6, "r²SCAN-D4": 0.1}, {"member": "Ta(CH3)3Cl2 + Si2H6 → TaH(CH3)2Cl2 + CH3SiH2SiH3", "ωB97M-V": -2.6, "PW6B95-D3(BJ)": -1.7, "PBE0-D3(BJ)": -3.6, "r²SCAN-D4": -1.2}, {"member": "Ta(CH3)3Cl2 + SiCl(CH3)3 → Ta(CH3)2Cl3 + Si(CH3)4", "ωB97M-V": -39.1, "PW6B95-D3(BJ)": -43.0, "PBE0-D3(BJ)": -42.0, "r²SCAN-D4": -43.5}, {"member": "Ta(CH3)3Cl2 + SiH2Cl2 → Ta(CH3)2Cl3 + SiH2ClCH3", "ωB97M-V": -65.9, "PW6B95-D3(BJ)": -69.8, "PBE0-D3(BJ)": -69.2, "r²SCAN-D4": -70.4}, {"member": "Ta(CH3)3Cl2 + SiH3N(CH3)2 → Ta(N(CH3)2)(CH3)2Cl2 + SiH3CH3", "ωB97M-V": -73.5, "PW6B95-D3(BJ)": -78.4, "PBE0-D3(BJ)": -81.1, "r²SCAN-D4": -81.8}, {"member": "Ta(CH3)3Cl2 + SiH4 → Ta(SiH3)(CH3)2Cl2 + CH4", "ωB97M-V": -2.7, "PW6B95-D3(BJ)": -12.6, "PBE0-D3(BJ)": -14.7, "r²SCAN-D4": -8.2}, {"member": "Ta(CH3)3Cl2 + Zn(C2H5)2 → Ta(C2H5)(CH3)2Cl2 + Zn(C2H5)(CH3)", "ωB97M-V": -13.6, "PW6B95-D3(BJ)": -13.7, "PBE0-D3(BJ)": -12.9, "r²SCAN-D4": -12.7}], "agreement": {"margin": 4.0, "all methods": {"on_each_member's_sign": {"agree": 18, "disagree": 0, "too_close_to_tell": 3}, "on_each_pair's_order": {"agree": 192, "disagree": 4, "too_close_to_tell": 14}}, "PW6B95-D3(BJ) against ωB97M-V": {"on_each_member's_sign": {"agree": 19, "disagree": 0, "too_close_to_tell": 2}, "on_each_pair's_order": {"agree": 192, "disagree": 2, "too_close_to_tell": 16}, "mean_difference": -4.24, "mean_absolute_difference_as_percent_of_the_mean_size": 5.9, "mean_absolute_difference_in_changes_between_members_as_percent_of_their_mean_size": 6.4}, "PBE0-D3(BJ) against ωB97M-V": {"on_each_member's_sign": {"agree": 18, "disagree": 0, "too_close_to_tell": 3}, "on_each_pair's_order": {"agree": 192, "disagree": 4, "too_close_to_tell": 14}, "mean_difference": -1.5, "mean_absolute_difference_as_percent_of_the_mean_size": 6.0, "mean_absolute_difference_in_changes_between_members_as_percent_of_their_mean_size": 8.4}, "r²SCAN-D4 against ωB97M-V": {"on_each_member's_sign": {"agree": 18, "disagree": 0, "too_close_to_tell": 3}, "on_each_pair's_order": {"agree": 194, "disagree": 0, "too_close_to_tell": 16}, "mean_difference": -3.88, "mean_absolute_difference_as_percent_of_the_mean_size": 6.0, "mean_absolute_difference_in_changes_between_members_as_percent_of_their_mean_size": 5.9}}}, {"quantity": "the enthalpy of the fastest path's highest saddle over the free reactants at 298 K, in kJ/mol", "methods_and_checks": ["Single points in def2-TZVPD in PySCF, on ωB97X-D3(BJ) structures (or in a few cases ωB97X-V's) that the learned potential OrbMol-v2 proposed, with harmonic thermal terms. Each is one reaction of free molecules in the gas, which was listed by rule, and the pair may react faster in another way. Against measurements on small molecules, ωB97M-V missed three of our five marks. Its reaction enthalpies are off by 7 kJ/mol on average (8%) in 27 cases with no transition metal, which passed, and by 20 (24%) in 14 with one, which missed. Its 16 rates of abstraction are off threefold on average, which passed. Its 12 other rates are off twentyfold, and their changes between like cases by 106%, which missed. The worst are its only two of transition metals: Ti(NMe2)4 with NH3 is ten million times too slow, for no known reason, and Fe(CO)4 with H2, which changes spin, 20,000 times too fast. Its 20 activation energies are off by 7 kJ/mol (42%), which missed. In that order CCSD(T), which lacks that Ti case, is off by 6%, 16%, elevenfold, eightfold and 21%. Four more cases have no calculated rate. Nearly all the rates are of silanes and germanes, and none is of Mo, W, Ru, Rh or Ir, nor of an exchange between centres, a silylation, an addition to an oxo or a transfer of O."], "members": [{"member": "Ta(CH3)3Cl2 + AlH3 → TaH(CH3)2Cl2 + AlH2(CH3)", "note": "Its own record has doubts.", "ωB97M-V": -46.6, "PW6B95-D3(BJ)": -52.3, "PBE0-D3(BJ)": -51.3, "r²SCAN-D4": -51.6}, {"member": "Ta(CH3)3Cl2 + CH3C(O)OH → Ta(CH3C(O)O)(CH3)2Cl2 + CH4", "ωB97M-V": -3.6, "PW6B95-D3(BJ)": 0.8, "PBE0-D3(BJ)": -3.4, "r²SCAN-D4": -11.9}, {"member": "Ta(CH3)3Cl2 + CH3CH2OH → Ta(CH3CH2O)(CH3)2Cl2 + CH4", "ωB97M-V": 24.6, "PW6B95-D3(BJ)": 26.7, "PBE0-D3(BJ)": 23.5, "r²SCAN-D4": 17.8}, {"member": "Ta(CH3)3Cl2 + CH3OH → Ta(CH3O)(CH3)2Cl2 + CH4", "ωB97M-V": 26.6, "PW6B95-D3(BJ)": 29.4, "PBE0-D3(BJ)": 25.0, "r²SCAN-D4": 17.9}, {"member": "Ta(CH3)3Cl2 + CH3SH → Ta(CH3S)(CH3)2Cl2 + CH4", "ωB97M-V": 60.0, "PW6B95-D3(BJ)": 50.8, "PBE0-D3(BJ)": 42.8, "r²SCAN-D4": 44.4}, {"member": "Ta(CH3)3Cl2 + GeH4 → TaH(CH3)2Cl2 + GeH3CH3", "ωB97M-V": 143.7, "PW6B95-D3(BJ)": 133.7, "PBE0-D3(BJ)": 133.4, "r²SCAN-D4": 142.7}, {"member": "Ta(CH3)3Cl2 + HBr → Ta(CH3)2BrCl2 + CH4", "ωB97M-V": 28.9, "PW6B95-D3(BJ)": 23.4, "PBE0-D3(BJ)": 16.2, "r²SCAN-D4": 13.5}, {"member": "Ta(CH3)3Cl2 + HCOOH → Ta(HCOO)(CH3)2Cl2 + CH4", "ωB97M-V": 3.6, "PW6B95-D3(BJ)": 7.3, "PBE0-D3(BJ)": 3.5, "r²SCAN-D4": -5.6}, {"member": "Ta(CH3)3Cl2 + HCl → Ta(CH3)2Cl3 + CH4", "ωB97M-V": 31.3, "PW6B95-D3(BJ)": 27.6, "PBE0-D3(BJ)": 19.7, "r²SCAN-D4": 14.4}, {"member": "Ta(CH3)3Cl2 + HI → Ta(CH3)2Cl2I + CH4", "ωB97M-V": 34.5, "PW6B95-D3(BJ)": 25.7, "PBE0-D3(BJ)": 19.4, "r²SCAN-D4": 19.6}, {"member": "Ta(CH3)3Cl2 + N2H4 → Ta(NH2NH)(CH3)2Cl2 + CH4", "ωB97M-V": 17.0, "PW6B95-D3(BJ)": 13.9, "PBE0-D3(BJ)": 10.0, "r²SCAN-D4": 7.7}, {"member": "Ta(CH3)3Cl2 + PH3 → Ta(CH3)2(PH2)Cl2 + CH4", "ωB97M-V": 99.4, "PW6B95-D3(BJ)": 87.0, "PBE0-D3(BJ)": 76.9, "r²SCAN-D4": 82.7}, {"member": "Ta(CH3)3Cl2 + Si2H6 → TaH(CH3)2Cl2 + CH3SiH2SiH3", "ωB97M-V": 111.9, "PW6B95-D3(BJ)": 101.7, "PBE0-D3(BJ)": 99.8, "r²SCAN-D4": 110.4}, {"member": "Ta(CH3)3Cl2 + SiCl(CH3)3 → Ta(CH3)2Cl3 + Si(CH3)4", "ωB97M-V": 158.2, "PW6B95-D3(BJ)": 151.1, "PBE0-D3(BJ)": 159.5, "r²SCAN-D4": 166.7}, {"member": "Ta(CH3)3Cl2 + SiH2Cl2 → Ta(CH3)2Cl3 + SiH2ClCH3", "ωB97M-V": 133.6, "PW6B95-D3(BJ)": 124.3, "PBE0-D3(BJ)": 130.4, "r²SCAN-D4": 138.1}, {"member": "Ta(CH3)3Cl2 + SiH3N(CH3)2 → Ta(N(CH3)2)(CH3)2Cl2 + SiH3CH3", "ωB97M-V": 79.9, "PW6B95-D3(BJ)": 66.3, "PBE0-D3(BJ)": 74.2, "r²SCAN-D4": 85.6}, {"member": "Ta(CH3)3Cl2 + SiH4 → Ta(SiH3)(CH3)2Cl2 + CH4", "ωB97M-V": 122.1, "PW6B95-D3(BJ)": 110.9, "PBE0-D3(BJ)": 101.7, "r²SCAN-D4": 111.9}], "agreement": {"margin": 4.0, "all methods": {"on_each_member's_sign": {"agree": 15, "disagree": 1, "too_close_to_tell": 1}, "on_each_pair's_order": {"agree": 123, "disagree": 4, "too_close_to_tell": 9}}, "PW6B95-D3(BJ) against ωB97M-V": {"on_each_member's_sign": {"agree": 15, "disagree": 0, "too_close_to_tell": 2}, "on_each_pair's_order": {"agree": 126, "disagree": 0, "too_close_to_tell": 10}, "mean_difference": -5.69, "mean_absolute_difference_as_percent_of_the_mean_size": 10.9, "mean_absolute_difference_in_changes_between_members_as_percent_of_their_mean_size": 9.8}, "PBE0-D3(BJ) against ωB97M-V": {"on_each_member's_sign": {"agree": 15, "disagree": 0, "too_close_to_tell": 2}, "on_each_pair's_order": {"agree": 123, "disagree": 4, "too_close_to_tell": 9}, "mean_difference": -8.46, "mean_absolute_difference_as_percent_of_the_mean_size": 13.0, "mean_absolute_difference_in_changes_between_members_as_percent_of_their_mean_size": 12.8}, "r²SCAN-D4 against ωB97M-V": {"on_each_member's_sign": {"agree": 15, "disagree": 0, "too_close_to_tell": 2}, "on_each_pair's_order": {"agree": 125, "disagree": 1, "too_close_to_tell": 10}, "mean_difference": -7.11, "mean_absolute_difference_as_percent_of_the_mean_size": 14.1, "mean_absolute_difference_in_changes_between_members_as_percent_of_their_mean_size": 13.4}}}]}